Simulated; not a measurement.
{"property": "cleavage with guests", "host": "RuAl", "host_structure": "B2", "plane": "(1 1 0)", "guest": "V on Al sites", "coverage": "1.99 per nm², which is 1 in 4 of the plane's own cells", "series": ["The cleavage of B2 RuAl on (1 1 0), with guests on Al sites, 1 in 4 cells", "The cleavage of B2 RuAl on (1 1 0), with V on Al sites"], "definition": "The guests lie in an ordered sheet at the cut. The work of separation is the energy to part the crystal at a cut, per unit area, and so is the sum of the two new faces' energies. The rigid one moves the two sides apart with no atom relaxed, and the traction is its slope with the opening. The relaxed work's change for each guest is the guest's energy on the new face less that in the crystal, which is the segregation energy in Rice and Wang's theory of embrittlement. A negative one weakens the crystal. The number of guests is fixed, as in a fast fracture, and every cell is neutral. The relaxed work takes them from their lowest form in the crystal to their lowest on a face, and the rigid one parts the crystal as it has relaxed around them. The rigid values are those of one cut. The cut one layer further along, or one that leaves the guests on the other half, can be weaker. Other defects of the same atoms in the crystal, such as an interstitial guest beside a vacancy, weren't searched, and may be lower. The z axis is the plane's normal, so a slab's upper face is (1 1 0).", "method": "r²SCAN in VASP 6.6.1 (a patched build), on 56 sites that are 14.8 Å thick, in a cell of 7.30 × 7.30 Å at 71°, with about 12.5 Å of vacuum once they're apart. The learned potential PET-MAD ranked the plane's cuts, of which r²SCAN's lowest was taken, and searched the clean faces for a reconstruction in this cell. It then relaxed the guest from the faces' outermost Al sites, and from each sort of Al site in the crystal, in 22 relaxations. r²SCAN relaxed the lowest forms, and every value and structure here is DFT's. In the crystal the plane's lattice and the cell's lean were held, and its height relaxed on the coarser mesh, so the traction at no opening isn't quite zero. The guest started from 6 and 2 μB, which VASP spreads over all its valence electrons, so that its d shell gets under half. In the guest's relaxations, the host's own atoms were given moments only on a face whose clean form has some. Proposed forms in which a layer peels off were left out, since in a metastable crystal they begin another phase. So were clean faces on which the search's heat or hard shakes had put an atom on another element's site, or sunk one metal below another, which takes diffusion. The slab's middle, with 8 of its atoms, was held as in the crystal. The rest was relaxed on 12 k-points, and the energy is on 32 k-points, with Methfessel–Paxton smearing of 0.2 eV and, where its faces differ, a dipole correction. A relaxation had that only if the slab has a gap and its two vacuum levels differ by over 1 eV. The closed cell has the same points in the plane, and its cut was opened by lengthening its third vector, with fewer points along that as it opens, which can move the curve's tail by up to 3% of the work. All values are from plane waves to 600 eV and the PAW datasets Ru_sv_GW, Al and V_sv_GW. Stresses were corrected for the basis's Pulay stress. Moments, parallel on each face, were tried on any d elements among the atoms that lose bonds. A magnetic state is given if it's over 4 meV lower, so where moments are just setting in, a traction can be too high by a few per cent of the peak. PBEsol, RPBE and r²SCAN+rVV10 repeated the key energies, and the traction at r²SCAN's peak, as single points on its structures, strained to their own lattices, but for r²SCAN+rVV10, which is on r²SCAN's. The other functionals had the starting moments of r²SCAN's magnetic states, and tried no others. Bader's charges are from critic2. Neighbours are listed out to 3.15 Å, or to 1.22 times the nearest one's distance if that is more, and gaps are those on the k-mesh. There is no spin–orbit coupling, zero-point motion or temperature.", "known_errors": "Values of this sort haven't been checked against measurements. In a few tests, a finer k-mesh, a thicker slab or single points in a second code, our DFT code, moved a guest's change in the relaxed work by about 0.01 eV, or under 1% of its cell's work. A harder search of 9 random cases moved none by over 0.01 eV. Those forms are included, but a face, or a guest on a site, may have a lower one too. The changes in the rigid work and the traction depend far more on the guest's form, and on how it lies to the cut: with N in AlN, two equally low forms give the first as 0.0 and −1.0 eV. ", "doubts": ["Some of these results are doubtful; see the notes after them."], "change_in_the_relaxed_work_eV_per_guest": {"r2SCAN": 0.57, "PBEsol": 0.51, "RPBE": 0.47, "r2SCAN+rVV10": 0.61}, "agreement_on_that_change": "The methods agree on the sign. They span 0.14 eV, or 26% of their mean size.", "change_in_the_relaxed_work_percent": {"r2SCAN": 3.7, "PBEsol": 3.2, "RPBE": 3.6, "r2SCAN+rVV10": 3.6}, "change_in_the_rigid_work_eV_per_guest": {"r2SCAN": 0.73, "PBEsol": 0.68, "RPBE": 0.62, "r2SCAN+rVV10": 0.77}, "change_in_the_peak_traction_percent": {"r2SCAN": 3.9, "PBEsol": 4.2, "RPBE": 4.2, "r2SCAN+rVV10": 4.0}, "agreement_on_the_traction's_change": "The methods agree on the sign. They span 0.3 percentage points, or 7% of their mean size.", "relaxed_work_of_separation_J_per_m2": {"with_guests": {"r2SCAN": 5.05, "PBEsol": 5.23, "RPBE": 4.27, "r2SCAN+rVV10": 5.63}, "clean": {"r2SCAN": 4.87, "PBEsol": 5.06, "RPBE": 4.12, "r2SCAN+rVV10": 5.44}}, "peak_traction_GPa": {"with_guests": {"r2SCAN": 36.7, "PBEsol": 36.4, "RPBE": 31.3, "r2SCAN+rVV10": 38.1}, "clean": {"r2SCAN": 35.3, "PBEsol": 34.9, "RPBE": 30.1, "r2SCAN+rVV10": 36.6}}, "cut": {"bonds_broken_in_the_cell": "16 Ru–Al of 2.58 Å, 8 Ru–Ru of 2.98 Å, 8 Al–Al of 2.98 Å", "outermost_atoms": "4 Ru + 4 Al on both faces", "gap_between_its_atomic_planes_ang": 2.11}, "perfect_crystal_r2SCAN": {"space_group": "Pm-3m (221)", "conventional_cell_to_which_the_indices_refer": {"a_ang": 2.981}, "atoms": [{"element": "Ru", "neighbours_ang": "8 Al at 2.582, 6 Ru at 2.981", "bader_charge_e": -2.05}, {"element": "Al", "neighbours_ang": "8 Ru at 2.582, 6 Al at 2.981", "bader_charge_e": 2.05}]}, "guest_in_the_crystal_r2SCAN": {"distance_from_the_cut's_middle_ang": 1.05, "neighbours_ang": "8 Ru at 2.569, 2 Al at 2.969, 4 Al at 2.984", "bader_charge_e": 1.22, "expansion_along_the_normal_ang": 0.0, "starts_on_the_coarser_mesh": [{"start": "one of the search's, from 6 μB on the guest", "ended": "as the one given"}, {"start": "one of the search's, from 2 μB on the guest", "energy_eV": 0.0}], "structure": {"cell_ang": [[5.962, -4.216, 0.0], [5.962, 4.216, 0.0], [0.0, -2.108, 14.756]], "atoms_ang": ["Ru 0.007 2.107 1.045", "Al -1.490 0.003 1.053", "Ru 0.001 4.222 3.159", "Al -1.490 2.110 3.163", "Ru -0.001 6.323 5.269", "Al -1.490 4.215 5.269", "Ru -0.002 8.432 7.374", "Al -1.490 6.324 7.379", "Ru -0.001 10.544 9.491", "Al -1.490 8.429 9.485", "Ru -0.009 12.649 11.605", "Al -1.490 10.536 11.595", "Ru -0.006 14.747 13.701", "Ru 2.990 2.106 1.043", "Al 1.490 -0.001 1.054", "Ru 2.982 4.211 3.157", "Al 1.480 2.108 3.168", "Ru 2.983 6.323 5.274", "Al 1.490 4.215 5.270", "Ru 2.982 8.432 7.379", "Al 1.490 6.324 7.378", "Ru 2.980 10.533 9.489", "Al 1.480 8.431 9.480", "Ru 2.974 12.648 11.603", "Al 1.490 10.541 11.594", "Ru 2.987 14.763 13.703", "Al 1.478 12.647 13.702", "Ru 5.953 2.106 1.043", "Al 4.471 -0.006 1.056", "Ru 5.961 4.211 3.157", "Al 4.471 2.107 3.159", "Ru 5.960 6.323 5.274", "Al 4.471 4.215 5.265", "Ru 5.961 8.432 7.379", "Al 4.471 6.324 7.383", "Ru 5.963 10.533 9.489", "Al 4.471 8.433 9.489", "Ru 5.969 12.648 11.603", "Al 4.471 10.545 11.592", "Ru 5.956 14.763 13.703", "Al 4.471 12.647 13.702", "Ru 8.936 2.107 1.045", "Al 7.453 -0.001 1.054", "Ru 8.942 4.222 3.159", "Al 7.462 2.108 3.168", "Ru 8.944 6.323 5.269", "Al 7.453 4.215 5.270", "Ru 8.945 8.432 7.374", "Al 7.453 6.324 7.378", "Ru 8.944 10.544 9.491", "Al 7.462 8.431 9.480", "Ru 8.952 12.649 11.605", "Al 7.453 10.541 11.594", "Ru 8.949 14.747 13.701", "Al 7.465 12.647 13.702", "V -1.490 12.647 13.702"]}}, "guest_on_a_face_r2SCAN": {"face": "upper", "height_over_the_host's_outermost_atom_ang": -0.2, "neighbours_ang": "2 Ru at 2.404, 4 Ru at 2.561, 2 Al at 2.872, 2 Al at 2.988", "bader_charge_e": 1.06, "moment_muB": 0.0, "work_function_eV": {"upper_face": 4.81, "lower_face": 4.79}, "moment_muB_per_cell": 1.4, "starts_on_the_coarser_mesh": [{"start": "one of the search's, from 6 μB on the guest", "ended": "as the one given"}, {"start": "one of the search's, from 2 μB on the guest", "energy_eV": 0.0}], "structure": {"cell_ang": [[5.962, -4.216, 0.0], [5.962, 4.216, 0.0], [0.0, 0.0, 25.1]], "atoms_ang": ["Ru -0.001 2.107 6.251", "Al -1.490 -0.001 6.297", "Ru 0.001 4.215 8.374", "Al -1.490 2.107 8.352", "Ru 0.001 6.322 10.457", "Al -1.490 4.215 10.469", "Ru 0.001 8.431 12.574", "Al -1.490 6.323 12.574", "Ru 0.001 10.549 14.692", "Al -1.490 8.431 14.686", "Ru -0.011 12.646 16.805", "Al -1.490 10.507 16.784", "Ru -0.007 14.725 18.896", "Ru 2.983 2.107 6.251", "Al 1.491 -0.001 6.297", "Ru 2.981 4.215 8.373", "Al 1.491 2.107 8.351", "Ru 2.981 6.324 10.457", "Al 1.492 4.215 10.468", "Ru 2.981 8.431 12.574", "Al 1.491 6.323 12.574", "Ru 2.981 10.528 14.692", "Al 1.470 8.431 14.669", "Ru 2.967 12.646 16.791", "Al 1.491 10.539 16.792", "Ru 2.989 14.784 18.896", "Al 1.491 12.646 18.901", "Ru 5.961 2.107 6.251", "Al 4.472 -0.001 6.299", "Ru 5.963 4.215 8.373", "Al 4.472 2.107 8.352", "Ru 5.963 6.324 10.457", "Al 4.472 4.215 10.465", "Ru 5.962 8.431 12.574", "Al 4.472 6.323 12.574", "Ru 5.963 10.528 14.692", "Al 4.472 8.431 14.681", "Ru 5.977 12.646 16.791", "Al 4.472 10.571 16.784", "Ru 5.955 14.784 18.896", "Al 4.472 12.646 18.867", "Ru 8.945 2.107 6.251", "Al 7.453 -0.001 6.297", "Ru 8.943 4.215 8.374", "Al 7.453 2.107 8.351", "Ru 8.943 6.322 10.457", "Al 7.452 4.215 10.468", "Ru 8.943 8.431 12.574", "Al 7.453 6.323 12.574", "Ru 8.943 10.549 14.692", "Al 7.474 8.431 14.669", "Ru 8.955 12.646 16.805", "Al 7.453 10.539 16.792", "Ru 8.951 14.725 18.896", "Al 7.453 12.646 18.901", "V -1.490 12.646 18.700"]}}, "clean_slab_r2SCAN": {"work_function_eV": 4.8, "moment_muB_per_cell": 2.61, "largest_move_from_the_crystal's_sites_ang": 0.04}, "rigid_opening_with_guests_r2SCAN": {"columns": ["opening_ang", "energy_J_per_m2", "traction_GPa", "largest_moment_muB"], "rows": ["0 | 0.0 | 0.0 | –", "0.25 | 0.4 | 28.0 | –", "0.45 | 1.053 | 35.9 | –", "0.54 | 1.38 | 36.7 | –", "0.65 | 1.776 | 35.9 | 0.28", "0.9 | 2.62 | 30.9 | 0.35", "1.4 | 3.824 | 17.8 | 0.39", "2.2 | 4.705 | 6.14 | 0.39", "apart | 5.108 | – | 0.36"]}, "rigid_opening_clean_r2SCAN": {"columns": ["opening_ang", "energy_J_per_m2", "traction_GPa", "largest_moment_muB"], "rows": ["0 | 0.0 | 0.04 | –", "0.25 | 0.389 | 27.1 | –", "0.45 | 1.019 | 34.6 | –", "0.53 | 1.299 | 35.3 | –", "0.65 | 1.712 | 34.2 | 0.27", "0.9 | 2.511 | 29.4 | 0.34", "1.4 | 3.653 | 16.9 | 0.35", "2.2 | 4.492 | 5.88 | 0.33", "apart | 4.876 | – | 0.32"]}, "notes_on_the_results": {"doubts": ["From either of two starts, a single point for PBEsol's value kept under half the moments of the state that it repeats, so it may be another magnetic state's.", "From either of two starts, a single point for RPBE's value kept under half the moments of the state that it repeats, so it may be another magnetic state's.", "r²SCAN gave the host's atoms at the faces moments of up to 0.36 μB, though the crystal isn't a magnet. It tends to overstate metals' magnetism."]}, "run_times": ["r²SCAN relaxation of the crystal, in VASP (2 atoms): 242 s on 16 vCPUs (AMD EPYC).", "a search of cuts and their faces on the learned potential PET-MAD (14 atoms): 96 s on 16 vCPUs (AMD EPYC).", "r²SCAN relaxation of a slab, in VASP, 2 runs (14 atoms): 678 to 755 s each on 16 vCPUs (AMD EPYC, Intel Xeon).", "r²SCAN relaxation of a slab, from a shake, in VASP (14 atoms): 1,520 s on 16 vCPUs (AMD EPYC).", "a search of faces in a wider cell on the learned potential PET-MAD (56 atoms): 302 s on 16 vCPUs (AMD EPYC).", "r²SCAN relaxation of a slab, in VASP, 3 runs (56 atoms): 4,438 to 8,717 s each on 32 vCPUs (AMD EPYC, Intel Xeon).", "r²SCAN relaxation of a slab, from a shake, in VASP (56 atoms): 13,866 s on 32 vCPUs (AMD EPYC).", "a search of a guest's sites on the learned potential PET-MAD (56 atoms): 81 s on 16 vCPUs (AMD EPYC).", "r²SCAN single point of the closed cell, in VASP, 3 runs (56 atoms): 1,090 to 2,026 s each on 32 vCPUs (AMD EPYC).", "r²SCAN single point of a slab, in VASP, 6 runs (56 atoms): 4,129 to 19,191 s each on 32 vCPUs (AMD EPYC, Intel Xeon).", "r²SCAN single point of a partly opened cut, in VASP, 14 runs (56 atoms): 1,828 to 28,047 s each on 32 vCPUs (AMD EPYC, Intel Xeon).", "PBEsol relaxation of the crystal, in VASP (2 atoms): 28 s on 16 vCPUs (AMD EPYC).", "PBEsol single point of the closed cell, in VASP, 2 runs (56 atoms): 920 to 1,104 s each on 32 vCPUs (AMD EPYC, Intel Xeon).", "PBEsol single point of a slab, in VASP, 8 runs (56 atoms): 2,849 to 9,577 s each on 32 vCPUs (AMD EPYC, Intel Xeon).", "PBEsol single point of a partly opened cut, in VASP, 2 runs (56 atoms): 1,397 to 1,486 s each on 32 vCPUs (AMD EPYC).", "RPBE relaxation of the crystal, in VASP (2 atoms): 31 s on 16 vCPUs (AMD EPYC).", "RPBE single point of the closed cell, in VASP, 2 runs (56 atoms): 760 to 1,030 s each on 32 vCPUs (AMD EPYC, Intel Xeon).", "RPBE single point of a slab, in VASP, 8 runs (56 atoms): 4,161 to 9,946 s each on 32 vCPUs (AMD EPYC, Intel Xeon).", "RPBE single point of a partly opened cut, in VASP, 2 runs (56 atoms): 1,496 to 1,590 s each on 32 vCPUs (AMD EPYC).", "r²SCAN+rVV10 single point of the closed cell, in VASP, 2 runs (56 atoms): 1,974 to 2,173 s each on 32 vCPUs (AMD EPYC, Intel Xeon).", "r²SCAN+rVV10 single point of a slab, in VASP, 6 runs (56 atoms): 3,779 to 17,685 s each on 32 vCPUs (AMD EPYC, Intel Xeon).", "r²SCAN+rVV10 single point of a partly opened cut, in VASP, 2 runs (56 atoms): 1,692 to 2,972 s each on 32 vCPUs (AMD EPYC, Intel Xeon).", "r²SCAN relaxation of the crystal with its guest, in VASP, 2 runs (56 atoms): 4,135 to 4,857 s each on 32 vCPUs (AMD EPYC).", "r²SCAN trial of moments, in VASP, 4 runs (56 atoms): 3,427 to 4,898 s each on 32 vCPUs (AMD EPYC, Intel Xeon)."]}